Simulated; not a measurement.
{"reaction": "RhH(PF3)3 + N2H4 → RhH(NH2)2(PF3)3", "what": "Oxidative addition in the gas: the metal inserts into the N–NH2 bond of N2H4.", "about": "One reaction of two uncharged molecules in the gas. The first is a precursor for atomic layer or chemical vapour deposition, a fragment of one or the product of its earlier exchanges, and the other a co-reactant, etchant, by-product or radical that it may meet. Such reactions run where doses overlap, and are only analogues of those on a surface. The reaction was listed by rule, so the same pair may react faster in another way, and its molecules may never have been made. Each is taken as a monomer, though some, such as BH3 and many of Al's, dimerise. Formulas show which atoms are joined, and no multiple bonds.", "method": {"program": "PySCF 2.15.1, in Gaussian basis sets with density fitting. Elements beyond Kr have scalar-relativistic core potentials, and lighter ones no relativity.", "search": "The learned potential OrbMol-v2 searched each molecule's shapes, conformers and spins. It sought the path from random guesses with the bonds half made, and by drawing the free molecules together, and followed each saddle down on both sides. Isomers of one complex are taken to interconvert freely.", "structures": "The lowest few forms of each molecule and the lowest path's saddles were relaxed in ωB97X-D3(BJ), in def2-TZVP with def2-SVP on C and H. So were that path's intermediates, and the reactants' complex and the deepest one where the potential binds them by over 34 kJ/mol, in one whole spin. That functional also gave the harmonic vibrations (by finite differences), the dipoles, the Mayer bond orders and the Hirshfeld charges, whose free atoms are spherical, spin-restricted Hartree–Fock ones.", "energies": "Single points on those structures in def2-TZVPD, with no counterpoise correction. ωB97M-V is the main method, and each molecule has the spin that is lowest in it. Open shells are unrestricted, and so is a singlet saddle, pair's complex or molecule with a partly filled d shell, where ωB97X-D3(BJ) finds that lower. Those states were tested for stability only in that functional, from which the others start. The d⁰ molecules of Cr, Ru and Os were tested too, unless a doubt says otherwise, but are taken as open shells only where all four functionals prefer that by 8 kJ/mol or more, since exact exchange favours it. Other singlet molecules are restricted and untested. r²SCAN has no exact exchange, and usually puts barriers too low. Spin–orbit coupling is left out, but for the levels of free O, OH and halogen atoms, which are from separate first-order PBE0 runs in our DFT code.", "thermal_terms": "Ideal gases at 1 bar, of rigid rotors with unscaled harmonic vibrations, each in one conformer. The entropy of modes under about 100 cm⁻¹ is damped by Grimme's formula. All the methods share these terms."}, "known_errors": ["Against measurements on small molecules, ωB97M-V missed three of our five marks. Its reaction enthalpies are off by 7 kJ/mol on average (8%) in 27 cases with no transition metal, which passed, and by 20 (24%) in 14 with one, which missed. Its 16 rates of abstraction are off threefold on average, which passed. Its 12 other rates are off twentyfold, and their changes between like cases by 106%, which missed. The worst are its only two of transition metals: Ti(NMe2)4 with NH3 is ten million times too slow, for no known reason, and Fe(CO)4 with H2, which changes spin, 20,000 times too fast. Its 20 activation energies are off by 7 kJ/mol (42%), which missed. In that order CCSD(T), which lacks that Ti case, is off by 6%, 16%, elevenfold, eightfold and 21%. Four more cases have no calculated rate. Nearly all the rates are of silanes and germanes, and none is of Mo, W, Ru, Rh or Ir, nor of an exchange between centres, a silylation, an addition to an oxo or a transfer of O.", "In 47 random cases with a rate, most of them small, a separate search from other random starts gave one over ten times higher in 1 (2%), by 300,000 times, and over ten times lower in 2.", "DFT refines only the potential's lowest saddle for a stage, unless that fails. "], "caution": "Some of these results are doubtful; see the notes after them.", "molecules": {"RhH(PF3)3": {"spin": "singlet", "charges_e": ["Rh -0.06"], "dipole_D": 0.25, "symmetry_number": 2}, "N2H4": {"spin": "singlet", "reacting_bonds": ["N–N 1.42 Å, order 1.08"], "charges_e": ["N -0.23"], "dipole_D": 2.04, "symmetry_number": 2}, "RhH(NH2)2(PF3)3": {"search": "This form is from a further search, which started from a like molecule's form. It's 8 kJ/mol under the first search's in ωB97M-V, from which the path was sought.", "spin": "quintet", "reacting_bonds": ["Rh–N 2.07 Å, order 0.76", "Rh–N 2.04 Å, order 0.89"], "charges_e": ["Rh +0.23"], "dipole_D": 4.28, "symmetry_number": 1}}, "the_parted_bond_in_the_product": "N–N 3.26 Å, order 0.00", "reaction_enthalpy_at_298_K_kJ_mol": {"ωB97M-V": 377.5, "PW6B95-D3(BJ)": 359.9, "PBE0-D3(BJ)": 364.6, "r²SCAN-D4": 320.5, "range": "57.0 kJ/mol, 16% of their mean size", "signs": "agree"}, "of_which_zero_point_kJ_mol": -22.5, "reaction_entropy_at_298_K_J_mol_K": -99.8, "ωB97M-V_reaction_free_energy_at_1_bar_kJ_mol": {"100 °C": 415.9, "200 °C": 427.0, "300 °C": 437.7, "400 °C": 448.2}, "paths": [{"whole_spin": "singlet", "tries": 240, "path": "None was found, which doesn't show that the reaction is slow.", "lowest_complexes_found": [{"what": "the reactants' complex", "enthalpy_over_the_free_reactants_at_298_K_kJ_mol": {"ωB97M-V": -75.1, "PW6B95-D3(BJ)": -64.2, "PBE0-D3(BJ)": -74.2, "r²SCAN-D4": -84.0, "range": "19.8 kJ/mol, 27% of their mean size", "signs": "agree"}, "entropy_at_298_K_J_mol_K": -166.1, "parting": ["N–N 1.43 Å, order 1.08"], "forming": ["Rh–N 2.28 Å, order 0.38", "Rh–N 3.12 Å, order 0.03"], "charge_on_the_first_reactants_atoms_e": -0.19}]}, {"whole_spin": "quintet", "tries": 240, "path": "None was found, which doesn't show that the reaction is slow."}], "doubts": ["Some of these results are doubtful; see the notes after them."], "notes_on_the_results": {"caution": ["No singlet minimum was found for RhH(NH2)2(PF3)3. In ωB97X-D3(BJ) every such start rearranged, the best to a form at least 538 kJ/mol lower, in which a new P–N bond has formed. So the values below are for a high-lying quintet, and not for what the pair would really form."], "doubts": ["In ωB97X-D3(BJ) RhH(NH2)2(PF3)3 has a singlet form at least 538 kJ/mol lower, in which a new P–N bond has formed, so it may not last."]}, "run_times": ["search over shapes, conformers and spins, with the learned potential OrbMol-v2, 3 runs (6 to 20 atoms): 16 to 133 s each on 4 vCPUs (AMD EPYC, Intel Xeon).", "ωB97X-D3(BJ) relaxations and vibrations, and single points in four functionals, in PySCF, 3 runs (14 to 20 atoms): 2,418 to 14,171 s each on 32 vCPUs (AMD EPYC).", "ωB97X-D3(BJ) relaxations and vibrations, and single points in four functionals, in PySCF (6 atoms): 35 s on 4 vCPUs (AMD EPYC).", "search for a reaction's path, with the learned potential OrbMol-v2, 4 runs (20 atoms): 799 to 1,351 s each on 16 vCPUs (AMD EPYC).", "ωB97X-D3(BJ) relaxation of a complex, its vibrations, and single points in four functionals, in PySCF (20 atoms): 4,037 s on 32 vCPUs (Intel Xeon)."]}